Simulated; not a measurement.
{"series": "The (10-10) films of Pt2Al3 (space group P-3m1) with both faces ending in Al", "what_changes": "the thickness", "about": "These values are gathered from the members' own records, and the series may have further members that aren't given here. A pair of members is compared in the methods that have both. The methods disagree on it if two put it in opposite orders, each by more than any stated margin, and it's otherwise too close to tell if one is within that margin. Signs are counted likewise. A percentage is null where the mean size is within the margin. Agreement between methods doesn't show that they're right.", "quantities": [{"quantity": "the ballistic conductance per area along [1-210], in 1/(fΩ m²)", "methods_and_checks": ["Plane-wave DFT in VASP, for perfect, free-standing cuts through the crystal, relaxed in r²SCAN in their shortest repeat, and scaled to each other method's lattice. PBEsol+SOC has spin–orbit coupling. Sizes are nominal. The ballistic conductance counts the open channels at 300 K, and isn't a resistivity. It hasn't been checked against measurements."], "members": [{"member": "0.44 nm, of Al4Pt2", "note": "In r²SCAN, PBEsol and PBEsol+SOC the conductance changes by over half within 0.1 eV of the chemical potential, so a small error in the levels would move it much.", "r²SCAN": 0.359, "PBEsol": 0.418, "RPBE": 0.554, "PBEsol+SOC": 0.389}, {"member": "0.80 nm, of Al7Pt4", "r²SCAN": 0.251, "PBEsol": 0.261, "RPBE": 0.264, "PBEsol+SOC": 0.256}, {"member": "1.17 nm, of Al10Pt6", "r²SCAN": 0.349, "PBEsol": 0.352, "RPBE": 0.341, "PBEsol+SOC": 0.34}, {"member": "1.90 nm, of Al16Pt10", "r²SCAN": 0.398, "PBEsol": 0.395, "RPBE": 0.388, "PBEsol+SOC": 0.378}, {"member": "2.99 nm, of Al25Pt16", "r²SCAN": 0.42, "PBEsol": 0.418, "RPBE": 0.408, "PBEsol+SOC": 0.416}], "agreement": {"margin": 0.01, "all methods": {"on_each_member's_sign": {"agree": 5, "disagree": 0}, "on_each_pair's_order": {"agree": 7, "disagree": 2, "too_close_to_tell": 1}}, "PBEsol against r²SCAN": {"on_each_member's_sign": {"agree": 5, "disagree": 0}, "on_each_pair's_order": {"agree": 7, "disagree": 1, "too_close_to_tell": 2}, "mean_difference": 0.0134, "mean_absolute_difference_as_percent_of_the_mean_size": 4.3, "mean_absolute_difference_in_changes_between_members_as_percent_of_their_mean_size": 35.1}, "RPBE against r²SCAN": {"on_each_member's_sign": {"agree": 5, "disagree": 0}, "on_each_pair's_order": {"agree": 7, "disagree": 2, "too_close_to_tell": 1}, "mean_difference": 0.0356, "mean_absolute_difference_as_percent_of_the_mean_size": 13.4, "mean_absolute_difference_in_changes_between_members_as_percent_of_their_mean_size": 112.9}, "PBEsol+SOC against r²SCAN": {"on_each_member's_sign": {"agree": 5, "disagree": 0}, "on_each_pair's_order": {"agree": 8, "disagree": 1, "too_close_to_tell": 1}, "mean_difference": 0.0004, "mean_absolute_difference_as_percent_of_the_mean_size": 3.8, "mean_absolute_difference_in_changes_between_members_as_percent_of_their_mean_size": 29.5}}}, {"quantity": "the ballistic conductance per area along [0001], in 1/(fΩ m²)", "methods_and_checks": ["Plane-wave DFT in VASP, for perfect, free-standing cuts through the crystal, relaxed in r²SCAN in their shortest repeat, and scaled to each other method's lattice. PBEsol+SOC has spin–orbit coupling. Sizes are nominal. The ballistic conductance counts the open channels at 300 K, and isn't a resistivity. It hasn't been checked against measurements."], "members": [{"member": "0.44 nm, of Al4Pt2", "note": "In r²SCAN, PBEsol and PBEsol+SOC the conductance changes by over half within 0.1 eV of the chemical potential, so a small error in the levels would move it much.", "r²SCAN": 0.112, "PBEsol": 0.127, "RPBE": 0.139, "PBEsol+SOC": 0.117}, {"member": "0.80 nm, of Al7Pt4", "r²SCAN": 0.227, "PBEsol": 0.228, "RPBE": 0.225, "PBEsol+SOC": 0.229}, {"member": "1.17 nm, of Al10Pt6", "r²SCAN": 0.236, "PBEsol": 0.238, "RPBE": 0.236, "PBEsol+SOC": 0.222}, {"member": "1.90 nm, of Al16Pt10", "r²SCAN": 0.252, "PBEsol": 0.255, "RPBE": 0.251, "PBEsol+SOC": 0.235}, {"member": "2.99 nm, of Al25Pt16", "r²SCAN": 0.258, "PBEsol": 0.266, "RPBE": 0.258, "PBEsol+SOC": 0.249}], "agreement": {"margin": 0.01, "all methods": {"on_each_member's_sign": {"agree": 5, "disagree": 0}, "on_each_pair's_order": {"agree": 7, "disagree": 0, "too_close_to_tell": 3}}, "PBEsol against r²SCAN": {"on_each_member's_sign": {"agree": 5, "disagree": 0}, "on_each_pair's_order": {"agree": 8, "disagree": 0, "too_close_to_tell": 2}, "mean_difference": 0.0058, "mean_absolute_difference_as_percent_of_the_mean_size": 2.7, "mean_absolute_difference_in_changes_between_members_as_percent_of_their_mean_size": 10.7}, "RPBE against r²SCAN": {"on_each_member's_sign": {"agree": 5, "disagree": 0}, "on_each_pair's_order": {"agree": 8, "disagree": 0, "too_close_to_tell": 2}, "mean_difference": 0.0048, "mean_absolute_difference_as_percent_of_the_mean_size": 2.8, "mean_absolute_difference_in_changes_between_members_as_percent_of_their_mean_size": 18.6}, "PBEsol+SOC against r²SCAN": {"on_each_member's_sign": {"agree": 5, "disagree": 0}, "on_each_pair's_order": {"agree": 7, "disagree": 0, "too_close_to_tell": 3}, "mean_difference": -0.0066, "mean_absolute_difference_as_percent_of_the_mean_size": 4.3, "mean_absolute_difference_in_changes_between_members_as_percent_of_their_mean_size": 18.9}}}, {"quantity": "the excess energy over the bulk and any surplus element, for the nominal surface, as a mean of both faces, in J/m²", "methods_and_checks": ["Plane-wave DFT in VASP, for perfect, free-standing cuts through the crystal, relaxed in r²SCAN in their shortest repeat, and scaled to each other method's lattice. PBEsol+SOC has spin–orbit coupling. Sizes are nominal. The ballistic conductance counts the open channels at 300 K, and isn't a resistivity. It hasn't been checked against measurements."], "members": [{"member": "0.44 nm, of Al4Pt2", "note": "In r²SCAN, PBEsol and PBEsol+SOC the conductance changes by over half within 0.1 eV of the chemical potential, so a small error in the levels would move it much.", "r²SCAN": 1.37, "PBEsol": 1.41, "RPBE": 1.13}, {"member": "0.80 nm, of Al7Pt4", "r²SCAN": 1.38, "PBEsol": 1.43, "RPBE": 1.15}, {"member": "1.17 nm, of Al10Pt6", "r²SCAN": 1.37, "PBEsol": 1.42, "RPBE": 1.14}, {"member": "1.90 nm, of Al16Pt10", "r²SCAN": 1.37, "PBEsol": 1.42, "RPBE": 1.15}, {"member": "2.99 nm, of Al25Pt16", "r²SCAN": 1.37, "PBEsol": 1.42, "RPBE": 1.14}], "agreement": {"margin": 0.03, "all methods": {"on_each_member's_sign": {"agree": 5, "disagree": 0}, "on_each_pair's_order": {"agree": 0, "disagree": 0, "too_close_to_tell": 10}}, "PBEsol against r²SCAN": {"on_each_member's_sign": {"agree": 5, "disagree": 0}, "on_each_pair's_order": {"agree": 0, "disagree": 0, "too_close_to_tell": 10}, "mean_difference": 0.048, "mean_absolute_difference_as_percent_of_the_mean_size": 3.5, "mean_absolute_difference_in_changes_between_members_as_percent_of_their_mean_size": null}, "RPBE against r²SCAN": {"on_each_member's_sign": {"agree": 5, "disagree": 0}, "on_each_pair's_order": {"agree": 0, "disagree": 0, "too_close_to_tell": 10}, "mean_difference": -0.23, "mean_absolute_difference_as_percent_of_the_mean_size": 16.8, "mean_absolute_difference_in_changes_between_members_as_percent_of_their_mean_size": null}}}]}